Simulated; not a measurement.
{"film": "amorphous In–Ga oxide (In:Ga = 1:2)", "defect": "one F in place of an O", "series": "F atoms in place of O in amorphous In–Ga oxide (In:Ga = 1:2), from site to site", "method": "Plane-wave PAW DFT in our DFT code, at the one k-point (¼, ¼, ¼) and at the film's own fixed lattice. r²SCAN found the structures, with the middle of a smooth cutoff at 330 eV in the searches and then at 540 eV. HSE06, DD-PBE0 and HISS are single points at those structures, at 510 eV. DD-PBE0 has 1/ε∞ = 0.284 of exact exchange, by the film's calculated ε∞, and HISS is a double range-separated hybrid. An even number of electrons was relaxed without spin, and then tested for a lower magnetic state in r²SCAN, but not in the hybrids. \"HSE06, relaxed\" is no single point, but has each structure converged again in HSE06. At each charge DFT relaxed starting structures about the site. Where a first round of those gave a form of the wanted sort, with an even number of electrons, a learned potential proposed more. The lowest form of that sort was taken, which needn't be the lowest in the cell. Where hops were searched, it then settled, step by step, into any lower minimum that it reaches with its charge kept, either over less than 0.2 eV or, if that minimum is no hop away, by a way no higher than its lowest hop. The film wasn't annealed about it. At +1 it's the ion F⁻ at the chosen O's site, or within 2.5 Å of it. At −1, r²SCAN searched for a form that traps two further electrons on metals, of which one lies within 4.2 Å of that site or of the ion. Where there is none, or the level (+1/−1) lies over the conduction edge, it's a shallow donor as far as this search shows, and any such trap is at most metastable. Its starts had the ion at or beside its site, so that form and level are for an ion that has had no time to diffuse away. Parting into a neutral vacancy and a distant ion is often lower, and is estimated apart, where both were calculated. That adds the vacancy's formation energy to that of the added ion that is its cell's lowest in r²SCAN, with no interaction or barrier. Charge 0 wasn't searched, since all three traps of one electron that we tested gave it to the band in a larger cell. A hop moves the defect by over 1.5 Å, or changes which anions are bonded to each other. It keeps its charge all the way, and in r²SCAN has a barrier back of at least 0.15 eV. Ways on which the charge leaves for a band weren't aimed at, and don't count. A move of under 2.5 Å counts only if the ion both loses a metal and gains one. Changing places with an O was hardly searched. A hop may only cross the void that it's in, and leaving that can take several times as much, so the lowest doesn't show how mobile it is. Its hops were aimed at places between the film's atoms. Most leave its own site vacant, though an O may move in. Those by way of a second vacancy, which may be far lower, weren't searched. A hop's barrier is r²SCAN's highest saddle over the start, with no zero-point energy or correction for images. Where it has several, those within 0.1 eV of that one were tested too, and some lower ones, as where its prefactor is large. Its rate adds the waiting time over any of them that lengthens the wait by a quarter or more in some method. An untested one may still be the slowest. A rate is along that one way, and counts no time in any minimum but the start. A hop's end may fall further. A single hop may be undone, so these aren't the activation energies of diffusion. Climbing-image nudged elastic bands (NEBs) ran towards the likeliest neighbouring minima. A saddle was sought at each hump, and any that converged was relaxed down both sides, until saddles, or NEBs with no hump, joined the two ends, or a few rounds had run. The lowest hops found are given, with each sort of end in turn. Rates are from harmonic transition-state theory with quantum modes and no thermal expansion, times Skodje and Truhlar's tunnelling factor for a parabolic barrier. A prefactor is one saddle's rate divided by exp(−barrier/kT), so it includes the zero-point energy, which the barrier leaves out. Every method's rate has r²SCAN's prefactor, in which any other mode within 15 cm⁻¹ of zero counts as 15. The modes are the whole cell's, at the lower cutoff. Structures and charges are r²SCAN's. A way that was still unjoined after a few rounds of NEBs was dropped, unless those put it under every joined hop, in which case more were run. In, Ga and Zn count as bonded to O, F or N within 2.65, 2.35 and 2.5 Å, and to Cl within 0.35 more. Two anions are bonded within 2.1 Å, or 2.3 with Cl. A metal's count of O leaves out an added O₂. Its bond to O is broken or made if it passes that length by 0.15 Å on both sides.", "film's_making": "The film is modelled by 8 cubic, periodic and stoichiometric cells of 180 atoms, with no surface and no hydrogen of their own. A learned potential cooled each from a melt, at 10 K/ps from 1,900 to 700 K, at no pressure. r²SCAN relaxed the cells to zero pressure, though a cube keeps a shear stress of about 1 GPa, and aged them: it put a vacancy (neutral, and +2) or a proton at each O, or a hydride beside each metal atom, relaxed, undid that and relaxed again, and kept any form that was over 0.04 eV lower with no O–O or metal–metal bond. A wider search can still find lower ones. A sputtered or ALD film isn't made so, and its structure may differ.", "known_errors": "At 14 sites of seven such defects in two compositions, r²SCAN's search was repeated with about twice the starts and paths. Two, of F and Cl in an O's place, found lower starts and hadn't ended. Of the others' 14 lowest barriers, eight stayed within 0.05 eV, and six fell, by 3 to 23%, so a lower hop is often missed. Converged again in cells four times as large, in r²SCAN at the lower cutoff, 13 barriers moved by 0.06 eV (root mean square; 4% of their mean), and one of them by about 20%. Another, which moves 26 atoms, didn't converge there. At the same structures, 94 r²SCAN barriers, none of them O₂'s, differed in VASP by 0.05 eV (root mean square; 4% of their mean), and the oxide ion's by 9%. Against the RPA at the same structures, 131 barriers of F, Cl, N₂ and the oxide ion differed by 8% in r²SCAN, 4% in HSE06, 5% in DD-PBE0 and 14% in HISS (root mean squares, over their mean of 1.3 eV). These defects' prefactors weren't tested, and nor was the harmonic approximation.", "lab_check": "We know of no measured barrier or rate that is surely this defect's, so these values are unchecked.", "cell": {"atoms": "In24 Ga48 O108", "side_Å": 13.07, "film's_density_g/cm³": 5.82}, "site": "cell 6, site 92 (Ga2), an O that was chosen at random, apart from its cell's others", "charges": [{"charge": "+1", "start": {"it_is": "a fluoride ion", "its_anions": [{"atom": "F", "its_metals_(and_how_many_O_each_has)": "Ga at 1.95 Å (4 O), Ga at 2.08 Å (5 O), In at 2.57 Å (6 O)", "Bader_charge_e": -0.81}]}, "search": "56 relaxations at neighbouring places, 37 NEBs and 42 saddles, some of which may be the same", "hops": [{"hop": "F moves to another place", "its_move_Å": 3.63, "its_metals": {"kept": "Ga", "lost": "InGa", "gained": "Ga"}, "from_its_site_at_the_start_and_the_end_Å": [1.2, 2.8], "an_O_ends_within_1_Å_of_where_it_was": false, "saddles_on_the_way": 1, "film's_change": {"furthest_move": "F by 3.63 Å", "move_over_0.5_Å": "1 F, 1 O and 1 Ga"}, "saddle": {"its_unstable_mode_moves_most": "F", "its_anions": [{"atom": "F", "its_metals_(and_how_many_O_each_has)": "Ga at 1.92 Å (4 O)", "Bader_charge_e": -0.79}], "atoms_within_3.5_Å_of_the_moving_F_xyz": "F 0.00 0.00 0.00; Ga -1.47 -1.00 -0.72; Ga 0.75 0.62 -2.16; O -0.94 -0.07 -2.18; O 2.41 0.47 0.66; O -1.34 -1.96 0.92; O -0.60 3.01 0.16; Ga 3.01 -0.73 -0.53; O 1.43 2.28 -1.69; Ga -2.19 -0.88 2.15; O 2.30 -0.39 -2.23; O 2.17 -2.35 -0.51; O 1.26 -1.48 2.59; Ga -2.16 2.32 0.85; O -2.66 0.85 1.85; O -3.26 -0.69 -0.58; Ga 2.38 -0.05 2.44; In 1.19 -3.05 1.20", "imaginary_wavenumber_cm⁻¹": 115}, "end": {"it_is": "a fluoride ion", "its_anions": [{"atom": "F", "its_metals_(and_how_many_O_each_has)": "Ga at 1.96 Å (3 O), Ga at 1.97 Å (4 O)", "Bader_charge_e": -0.8}]}, "end_over_the_start_eV": {"r²SCAN": 0.28, "HSE06": 0.23, "DD-PBE0": 0.23, "HISS": 0.19, "HSE06, relaxed": 0.22}, "barrier_eV": {"r²SCAN": 1.02, "HSE06": 0.97, "DD-PBE0": 0.98, "HISS": 0.99, "HSE06, relaxed": 0.96}, "barrier's_range_across_methods": {"eV": 0.06, "percent_of_their_mean": 6}, "zero-point_change_eV": 0.0, "rates": {"100 °C": {"prefactor_THz": 5.1, "log10_of_the_rate_per_second": {"r²SCAN": -1.1, "HSE06": -0.4, "DD-PBE0": -0.6, "HISS": -0.7, "HSE06, relaxed": -0.3}, "range_in_decades": 0.9}, "250 °C": {"prefactor_THz": 5.6, "log10_of_the_rate_per_second": {"r²SCAN": 2.9, "HSE06": 3.4, "DD-PBE0": 3.3, "HISS": 3.2, "HSE06, relaxed": 3.5}, "range_in_decades": 0.6}, "400 °C": {"prefactor_THz": 5.9, "log10_of_the_rate_per_second": {"r²SCAN": 5.1, "HSE06": 5.5, "DD-PBE0": 5.4, "HISS": 5.3, "HSE06, relaxed": 5.6}, "range_in_decades": 0.5}}}], "barriers_of_the_other_hops_that_were_found,_in_r²SCAN_at_the_lower_cutoff_eV": [1.33, 2.26, 2.75, 3.28], "notes": ["While its hops were searched, it settled 0.35 eV under the first search's lowest form, in r²SCAN, and they start from there."]}], "note_on_the_runs": "A run of rough relaxations has up to four, with the time of all and the steps of the longest.", "run_times": ["rough r²SCAN relaxations of a search, in our DFT code, 16 runs (180 atoms): 309 to 2,228 s each on 4 vCPUs (AMD EPYC, AMD EPYC 9755, Intel Xeon).", "rough r²SCAN bands, with their saddles and descents, in our DFT code, 37 runs (180 atoms): 445 to 6,289 s each on 4 vCPUs (AMD EPYC, AMD EPYC 9755, Intel Xeon).", "r²SCAN saddle search and single point, in our DFT code (180 atoms): 436 s on 8 vCPUs (Intel Xeon).", "single points in HSE06, DD-PBE0, HISS, with the search for lower states, in our DFT code, 2 runs (180 atoms): 44 s each on one H100.", "HSE06 saddle search and single point, in our DFT code (180 atoms): 33 s on one H100.", "r²SCAN relaxation and single point, in our DFT code (180 atoms): 359 s on 8 vCPUs (Intel Xeon).", "HSE06 relaxation and single point, in our DFT code (180 atoms): 23 s on one H100.", "the whole cell's rough r²SCAN force constants, by finite differences, in our DFT code, 2 runs (180 atoms): 238 to 240 s each on one H100."]}